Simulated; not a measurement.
{"property": "segregation of a dopant, solute or vacancy to a planar fault", "host": "Ag", "host_structure": "fcc", "fault": "coherent twin boundary on (1 1 1)", "guest": "interstitial B", "series": ["Interstitials at the coherent twin boundary on (1 1 1) in fcc Ag"], "definition": "A segregation energy is that of the cell with the guest at a site, less that with it at the reference, 5.9 Å from the fault's middle. A negative one means that the fault binds the guest.", "method": "r²SCAN in VASP 6.6.1, with plane waves and PAW, in a fixed periodic cell of 168 sites, in which the faults lie 17 Å apart and the guest 10.1 Å from its images. The learned potential PET-MAD, which knows no charge, relaxed 11 starts, in the empty spheres near the fault and far from it. r²SCAN relaxed every atom from 3 starts, among them the potential's lowest forms, with no shake to break a start's symmetry. It took the PAW files Ag and B, and our own optimiser moved the atoms. Any Bader charges are critic2's, on VASP's grid, and any moments are within the PAW spheres. The plane waves had a cutoff of 400 eV, with Gaussian smearing of 0.2 eV, and energies are taken to zero width. It was relaxed on 4×4×1 k-points, and its energy is on 6×6×2. Each final structure was run with and without spin, on the coarser mesh, and the lower state kept. PBEsol and RPBE repeated the main sites as single points on r²SCAN's structures, at 400 and 400 eV. The structures were scaled by 0.987 for PBEsol and 1.026 for RPBE, which brings the pure host to that functional's own volume. There is no spin–orbit coupling, and no vibration or temperature. Neighbours are listed out to 3.54 Å, or to 1.22 times the nearest one's distance if that is more. The clean fault's and the perfect crystal's values are from smaller cells, with their own meshes and cutoffs.", "known_errors": "These segregation energies haven't been checked against measurements. Wider or longer cells, or denser k-meshes, moved the energies of ten substitutional solutes in nonmagnetic elemental metals by 0.005 eV (5%) on average, and at most by 0.02. Larger cells weren't tried in compounds. A search with three times the starts and no symmetry changed one of 13 cases drawn at random, none of them an interstitial, by over 0.01 eV. That was Ni in TiN, by 0.06, which can leave its site in several directions. A metal's expansion is an estimate, corrected by the finer mesh's stress and a guessed stiffness, and can differ by 0.05 Å from its relaxed structure's. Any checks and tests that are quoted were made in another program, our DFT code, on like cells. On six nonmagnetic solutes in metals, the two programs' segregation energies differed on average by 0.005 eV (6%) in r²SCAN, and 0.006 (9%) in PBEsol and RPBE.", "segregation_energy_on_the_lowest_site_found_in_the_fault's_own_layers_eV": {"r2SCAN": -0.061, "PBEsol": -0.072, "RPBE": -0.043}, "agreement": "The methods agree on the sign. They span 0.029, or 49% of their mean size.", "sites": [{"height_ang": -1.19, "segregation_energy_eV": {"r2SCAN": -0.061, "PBEsol": -0.072, "RPBE": -0.043}, "r2SCAN": {"neighbours_ang": "6 Ag at 2.182", "bader_charge_e": 0.0, "segregation_on_the_coarser_mesh_eV": -0.061}}, {"height_ang": -3.57, "segregation_energy_eV": {"r2SCAN": -0.001}, "r2SCAN": {"neighbours_ang": "6 Ag at 2.180", "bader_charge_e": 0.0, "segregation_on_the_coarser_mesh_eV": 0.001}}, {"height_ang": -5.93, "role": "the reference", "stands_at_eV": 0.0, "r2SCAN": {"neighbours_ang": "6 Ag at 2.180", "bader_charge_e": 0.0}}], "clean_fault_r2SCAN": {"energy_mJ_per_m2": 9.3, "expansion_along_the_normal_ang": 0.01, "volume_for_each_site_ang3": 17.33}, "perfect_crystal_r2SCAN": {"space_group": "Fm-3m (225)", "unstrained_cell_to_which_the_indices_refer": {"a_ang": 4.106, "b_ang": 4.106, "c_ang": 4.106, "alpha": 90.0, "beta": 90.0, "gamma": 90.0}, "bulk_modulus_at_fixed_shape_and_sites_GPa": 103}, "structures_r2SCAN": {"about": "The atoms are those nearest the guest, in Å from it, with z along the fault's normal.", "cell_ang": [[8.711, -5.029, 0.0], [0.0, 10.058, 0.0], [0.0, 0.0, 33.229]], "at_a_height_of_-1.19_ang": ["B 0.000 0.000 0.000", "Ag 1.532 -0.885 -1.276", "Ag 0.000 1.769 -1.276", "Ag -1.532 -0.885 -1.276", "Ag 0.000 -1.770 1.279", "Ag -1.533 0.885 1.279", "Ag 1.533 0.885 1.279", "Ag 2.904 -1.677 1.189", "Ag 0.000 3.354 1.189", "Ag -2.904 -1.677 1.189", "Ag 0.000 -3.356 -1.200", "Ag -2.907 1.678 -1.200", "Ag 2.907 1.678 -1.200", "Ag 0.000 0.000 -3.603", "Ag 1.455 -0.840 3.606", "Ag 0.000 1.680 3.606", "Ag -1.455 -0.840 3.606", "Ag 2.919 -3.368 -1.204", "Ag 1.454 -4.216 1.194", "Ag -1.457 4.212 -1.204", "Ag -2.924 3.367 1.194", "Ag 1.454 -2.532 -3.603", "Ag 2.920 0.007 -3.603", "Ag -1.466 2.525 -3.603", "Ag 1.466 2.525 -3.603", "Ag -2.920 0.007 -3.603", "Ag -1.454 -2.532 -3.603", "Ag 0.000 -3.383 3.599", "Ag -2.930 1.692 3.599", "Ag 2.930 1.692 3.599"], "at_the_reference": ["B 0.000 0.000 0.000", "Ag 1.532 -0.884 -1.274", "Ag 0.000 -1.768 1.275", "Ag -1.531 0.884 1.275", "Ag -1.532 -0.884 -1.274", "Ag 1.531 0.884 1.275", "Ag 0.000 1.769 -1.274", "Ag 2.908 1.679 -1.194", "Ag -2.908 -1.679 1.196", "Ag 0.000 -3.358 -1.194", "Ag 2.908 -1.679 1.196", "Ag -2.908 1.679 -1.194", "Ag 0.000 3.358 1.196", "Ag 0.000 0.000 3.603", "Ag 0.000 0.000 -3.603", "Ag -1.457 4.212 -1.196", "Ag 2.919 -3.368 -1.196", "Ag 1.457 -4.212 1.198", "Ag -2.920 3.368 1.198", "Ag 2.920 0.007 -3.599", "Ag -1.454 -2.533 -3.599", "Ag 1.454 -2.533 -3.599", "Ag -2.920 0.007 -3.599", "Ag -1.466 2.525 -3.599", "Ag 1.466 2.525 -3.599", "Ag 2.920 -0.007 3.600", "Ag -1.466 -2.525 3.600", "Ag 1.466 -2.525 3.600", "Ag -2.920 -0.007 3.600", "Ag -1.454 2.532 3.600"]}, "run_times": ["r²SCAN relaxation of the perfect crystal, in VASP (1 atoms): 360 s on 16 vCPUs (AMD EPYC).", "r²SCAN relaxation of a fault, with single points of it and of the perfect crystal, in VASP (14 atoms): 1,988 s on 32 vCPUs (AMD EPYC).", "a search of a guest's sites and forms on the learned potential PET-MAD (168 atoms): 102 s on 16 vCPUs (Intel Xeon).", "r²SCAN runs of the wide cell without a guest, in VASP, 2 runs (168 atoms): 5,186 to 20,328 s each on 32 vCPUs (AMD EPYC, Intel Xeon).", "r²SCAN relaxation and single point of a guest at one site, in VASP, 3 runs (169 atoms): 11,728 to 17,455 s each on 32 vCPUs (AMD EPYC).", "PBEsol search for the perfect crystal's volume, in VASP (1 atoms): 79 s on 16 vCPUs (AMD EPYC).", "PBEsol single points on r²SCAN's structures, in VASP, 2 runs (169 atoms): 6,256 to 7,870 s each on 32 vCPUs (AMD EPYC, Intel Xeon).", "RPBE search for the perfect crystal's volume, in VASP (1 atoms): 108 s on 16 vCPUs (AMD EPYC).", "RPBE single points on r²SCAN's structures, in VASP, 2 runs (169 atoms): 6,017 to 8,774 s each on 32 vCPUs (AMD EPYC, Intel Xeon)."]}